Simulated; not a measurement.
{"subject": "Diffusion of O along the Σ9 (221)[1-10] symmetric tilt boundary of W (bcc)", "series": ["Solutes and the host's own atoms diffusing along the Σ9 (221)[1-10] symmetric tilt boundary of W (bcc), in which the moving element changes", "Diffusion of O along grain boundaries of W (bcc), in which the boundary changes", "Diffusion of O along the Σ9 (221)[1-10] symmetric tilt boundary of metals, in which the host changes"], "method": "Plane-wave PAW r²SCAN, at a cutoff of 540 eV, with no spin–orbit coupling, zero-point energy, tunnelling or entropy. The periodic cell has 148 sites and one defect, 7.1 Å from its images. Its size is fixed, as are the atoms at its second boundary, 13.3 Å away. The perfect crystal's cell has 128 sites, and meshes that are about as dense. A learned potential proposed the defect's forms and the hops between them, some of several atoms at once, within about 4.5 Å of the boundary. An optimiser of ours then relaxed on r²SCAN's forces the forms that might be lowest, and the forms and saddles of the lowest routes, aiming at 0.03 eV/Å, on 4 k-points and with a Gaussian smearing of 0.25 eV. Those runs had no spin. Hops in which atoms pass from site to site in a ring round the cell were left out. Each relaxed hop was traced from end to end, in steps that move no atom by more than about 1 Å, so a short one may have no points but its ends and its top. No frequencies were calculated. Each energy is a single point on 23 k-points, with a search for lower electronic states, extrapolated from a smearing of 0.15 eV. There the program solves a few k-points and interpolates to the rest, and the search's trials take a coarser mesh. The other methods are such single points on r²SCAN's deciding structures, on 23 k-points, scaled to their own volume of W: PBEsol (510 eV, lengths × 0.9952) and RPBE (510 eV, lengths × 1.0091). Lengths, charges and moments are r²SCAN's. A route is a chain of hops that carries O on without end, at least partly along the named direction, and its migration barrier is its highest point over that defect's lowest form. Each activation energy counts from the lowest state in its own cell, so where the boundary binds the mover it can have a higher one than the crystal and still carry more. An activation energy adds the cost of forming that defect from the lowest state of O in the same cell, with the host's atoms taken from or given to the perfect crystal. O was made to travel only as an interstitial.", "known_errors": "In random cases without a gap, a second search, twice as hard and on another potential, changed the easiest direction's value by 0.03 eV on average (2% of the mean value), and by over 0.1 eV in 4 of 32, and the other direction's by 0.02 eV on average (1% of the mean value), and by over 0.1 eV in 3 of 32. In tests, mostly of metals' grain boundaries, a new search in a cell of about twice the area changed the easiest direction's value by 0.15 eV on average (8% of the mean value), and by over 0.1 eV in 7 of 12, and the other direction's by 0.13 eV on average (6% of the mean value), and by over 0.1 eV in 3 of 11. One ordered boundary or interface at 0 K isn't a real one, which is more disordered and has many routes.", "lab_check": "This sort missed its lab check, of activation energies in metals. Differences between guests in one metal were off by 0.41 eV, or 148% of their measured size. Differences between metals' self-diffusion were off by 0.50 eV, or 54% of their measured size. Most guests' measurements are of the triple product, which includes segregation, and were compared with the route's top over the guest in the perfect crystal. The median of three of our higher-energy boundaries stood for a polycrystal. Each was taken in its easiest direction, though a real polycrystal needs the harder ones too.", "clean_boundary": {"method": "r²SCAN", "crystal": "bcc", "sigma": 9, "disorientation_deg": 38.94, "energy_J_m2": 2.921, "excess_volume_A": 0.24, "work_of_separation_J_m2": 4.91, "roomiest_hole_radius_A": 2.18, "roomiest_hole_radius_in_the_bulk_A": 1.77, "repeat_in_coincidence_cells": 3, "found_by": "A search of 2,034 trials on interatomic potentials, ranked by the learned PET-MAD, varied the grains' slide, the boundary's number of atoms and its repeat, at the crystal's composition. r²SCAN relaxed the lowest candidates, and this is the lowest of those that ended soundly, or the simplest that ties with it. Another form lies within 3% of its energy."}, "in_the_perfect_crystal": [{"defect": "O on a site", "searched": {"PET-MAD": {"starts": 5, "forms": 1}, "r²SCAN": {"forms": 1}}, "forms": [{"form": "A", "O": {"neighbours_A": {"W": [2.05, 2.21, 2.21, 2.21, 2.21]}, "next_atom_beyond_those_A": 3.44, "Voronoi_volume_A3": 13.7, "from_the_nearest_W_site_A": 1.29, "Bader_charge_e": -1.23}, "over_the_lowest_form_eV": {"r²SCAN": 0.0}}], "lowest_form_over_the_lowest_state_of_O_here_eV": {"r²SCAN": 0.28, "PBEsol": 0.25, "RPBE": 0.18}}, {"defect": "O as an interstitial", "searched": {"PET-MAD": {"starts": 22, "forms": 2, "paths": 61}, "r²SCAN": {"forms": 1, "paths": 6, "further_tops_looked_at": 6}}, "forms": [{"form": "A", "O": {"neighbours_A": {"W": [1.95, 1.95, 1.95, 1.96]}, "next_atom_beyond_those_A": 2.91, "Voronoi_volume_A3": 10.2, "Bader_charge_e": -1.31}, "over_the_lowest_form_eV": {"r²SCAN": 0.0}}], "lowest_form_over_the_lowest_state_of_O_here_eV": {"r²SCAN": 0.0, "PBEsol": 0.0, "RPBE": 0.0}, "main_hops": [{"hop": 1, "between_forms": ["A", "A"], "atoms_that_move_A": [["O", 1.12]], "O_at_the_top": {"neighbours_A": {"W": [1.92, 1.92, 2.01, 2.27, 2.28]}, "next_atom_beyond_those_A": 2.69, "Voronoi_volume_A3": 10.0, "Bader_charge_e": -1.32}, "top_over_its_two_ends_eV": {"r²SCAN": [0.17, 0.17]}, "top_over_the_lowest_form_eV": {"r²SCAN": 0.17}}], "lowest_route_in_any_direction": {"hops_in_a_repeat": 3, "repeat_A": 2.74, "highest_hop": 1, "migration_barrier_eV": {"r²SCAN": 0.17, "PBEsol": 0.2, "RPBE": 0.21}}}], "at_the_boundary": [{"defect": "O on a site", "searched": {"PET-MAD": {"starts": 64, "forms": 50}, "r²SCAN": {"forms": 7}}, "forms": [{"form": "A", "O": {"height_A": 0.19, "neighbours_A": {"W": [2.07, 2.1, 2.11, 2.19]}, "next_atom_beyond_those_A": 3.2, "Voronoi_volume_A3": 14.0, "from_the_nearest_W_site_A": 0.7, "Bader_charge_e": -1.23}, "over_the_lowest_form_eV": {"r²SCAN": 0.0}}, {"form": "B", "O": {"height_A": 0.2, "neighbours_A": {"W": [2.06, 2.1, 2.11, 2.17]}, "next_atom_beyond_those_A": 3.18, "Voronoi_volume_A3": 13.8, "from_the_nearest_W_site_A": 0.69, "Bader_charge_e": -1.24}, "over_the_lowest_form_eV": {"r²SCAN": 0.04}}, {"form": "C", "O": {"height_A": 0.18, "neighbours_A": {"W": [2.07, 2.1, 2.11, 2.19]}, "next_atom_beyond_those_A": 3.18, "Voronoi_volume_A3": 14.0, "from_the_nearest_W_site_A": 0.59, "Bader_charge_e": -1.23}, "host_atoms_well_off_their_sites": 3, "over_the_lowest_form_eV": {"r²SCAN": 0.09}}], "lowest_form_over_the_lowest_state_of_O_here_eV": {"r²SCAN": 0.69, "PBEsol": 0.75, "RPBE": 0.61}}, {"defect": "O as an interstitial", "searched": {"PET-MAD": {"starts": 224, "forms": 166, "paths": 622}, "r²SCAN": {"forms": 17, "paths": 11, "further_tops_looked_at": 26}}, "forms": [{"form": "A", "O": {"height_A": 1.09, "neighbours_A": {"W": [2.04, 2.08, 2.1, 2.1, 2.18]}, "next_atom_beyond_those_A": 3.13, "Voronoi_volume_A3": 11.4, "Bader_charge_e": -1.28}, "host_atoms_well_off_their_sites": 1, "over_the_lowest_form_eV": {"r²SCAN": 0.0}}, {"form": "B", "O": {"height_A": 1.08, "neighbours_A": {"W": [2.04, 2.08, 2.1, 2.11, 2.17]}, "next_atom_beyond_those_A": 3.17, "Voronoi_volume_A3": 11.4, "Bader_charge_e": -1.28}, "host_atoms_well_off_their_sites": 1, "over_the_lowest_form_eV": {"r²SCAN": 0.02}}, {"form": "C", "O": {"height_A": 1.08, "neighbours_A": {"W": [2.04, 2.08, 2.1, 2.11, 2.18]}, "next_atom_beyond_those_A": 3.17, "Voronoi_volume_A3": 11.4, "Bader_charge_e": -1.28}, "host_atoms_well_off_their_sites": 3, "over_the_lowest_form_eV": {"r²SCAN": 0.05}}, {"form": "D", "O": {"height_A": 0.97, "neighbours_A": {"W": [2.05, 2.06, 2.08, 2.14, 2.26]}, "next_atom_beyond_those_A": 2.97, "Voronoi_volume_A3": 11.3, "Bader_charge_e": -1.29}, "host_atoms_well_off_their_sites": 1, "over_the_lowest_form_eV": {"r²SCAN": 0.67}}, {"form": "E", "O": {"height_A": 0.46, "neighbours_A": {"W": [2.01, 2.06, 2.06, 2.25, 2.33]}, "next_atom_beyond_those_A": 2.96, "Voronoi_volume_A3": 11.9, "Bader_charge_e": -1.28}, "host_atoms_well_off_their_sites": 1, "over_the_lowest_form_eV": {"r²SCAN": 0.94}}, {"form": "F", "O": {"height_A": 0.06, "neighbours_A": {"W": [1.99, 2.0, 2.06, 2.09]}, "next_atom_beyond_those_A": 2.64, "Voronoi_volume_A3": 11.6, "Bader_charge_e": -1.29}, "over_the_lowest_form_eV": {"r²SCAN": 0.97}}, {"form": "G", "O": {"height_A": 0.69, "neighbours_A": {"W": [2.04, 2.08, 2.1, 2.12, 2.25]}, "next_atom_beyond_those_A": 2.79, "Voronoi_volume_A3": 11.1, "Bader_charge_e": -1.3}, "host_atoms_well_off_their_sites": 1, "over_the_lowest_form_eV": {"r²SCAN": 1.15}}, {"form": "H", "O": {"height_A": 0.26, "neighbours_A": {"W": [2.02, 2.02, 2.05, 2.14, 2.35]}, "next_atom_beyond_those_A": 3.02, "Voronoi_volume_A3": 11.4, "Bader_charge_e": -1.3}, "host_atoms_well_off_their_sites": 1, "over_the_lowest_form_eV": {"r²SCAN": 1.22}}], "lowest_form_over_the_lowest_state_of_O_here_eV": {"r²SCAN": 0.0, "PBEsol": 0.0, "RPBE": 0.0}, "main_hops": [{"hop": 1, "between_forms": ["F", "H"], "atoms_that_move_A": [["W", 1.17]], "W_at_the_top": {"height_A": 0.87, "neighbours_A": {"W": [2.6, 2.68, 2.75, 2.85, 2.89, 2.92, 2.96, 3.04, 3.08, 3.18], "O": [3.24]}, "next_atom_beyond_those_A": 3.39, "Voronoi_volume_A3": 18.1, "Bader_charge_e": 0.07}, "top_over_its_two_ends_eV": {"r²SCAN": [0.43, 0.18]}, "top_over_the_lowest_form_eV": {"r²SCAN": 1.4}}, {"hop": 2, "between_forms": ["D", "E"], "atoms_that_move_A": [["O", 1.61], ["W", 0.94]], "O_at_the_top": {"height_A": 0.94, "neighbours_A": {"W": [2.0, 2.03, 2.14, 2.2, 2.46]}, "next_atom_beyond_those_A": 3.03, "Voronoi_volume_A3": 11.9, "Bader_charge_e": -1.26}, "top_over_its_two_ends_eV": {"r²SCAN": [0.77, 0.5]}, "top_over_the_lowest_form_eV": {"r²SCAN": 1.44}}, {"hop": 3, "between_forms": ["G", "B"], "atoms_that_move_A": [["W", 1.21], ["W", 1.05], ["W", 0.95], ["O", 0.85]], "O_at_the_top": {"height_A": 0.92, "neighbours_A": {"W": [2.02, 2.11, 2.12, 2.21, 2.24, 2.62]}, "next_atom_beyond_those_A": 3.17, "Voronoi_volume_A3": 11.0, "Bader_charge_e": -1.29}, "top_over_its_two_ends_eV": {"r²SCAN": [0.31, 1.44]}, "top_over_the_lowest_form_eV": {"r²SCAN": 1.46}}, {"hop": 4, "between_forms": ["H", "G"], "atoms_that_move_A": [["O", 2.08]], "O_at_the_top": {"height_A": 0.17, "neighbours_A": {"W": [1.99, 2.02, 2.02, 2.04]}, "next_atom_beyond_those_A": 2.89, "Voronoi_volume_A3": 12.4, "Bader_charge_e": -1.29}, "top_over_its_two_ends_eV": {"r²SCAN": [0.34, 0.4]}, "top_over_the_lowest_form_eV": {"r²SCAN": 1.55}}], "lowest_route_along_[1-10]": {"hops_in_a_repeat": 10, "repeat_A": {"[1-10]": 2.24, "[11-4]": 6.72}, "highest_hop": 4, "migration_barrier_eV": {"r²SCAN": 1.55, "PBEsol": 1.6, "RPBE": 1.38}}, "lowest_route_along_[11-4]": {"hops_in_a_repeat": 10, "repeat_A": {"[1-10]": 2.24, "[11-4]": 6.72}, "highest_hop": 4, "migration_barrier_eV": {"r²SCAN": 1.55, "PBEsol": 1.6, "RPBE": 1.38}}}], "result": {"in the perfect crystal": {"carried_in_r²SCAN_by": "O as an interstitial", "activation_energy_eV": {"r²SCAN": 0.17, "PBEsol": 0.2, "RPBE": 0.21}}, "along [1-10]": {"carried_in_r²SCAN_by": "O as an interstitial", "activation_energy_eV": {"r²SCAN": 1.55, "PBEsol": 1.6, "RPBE": 1.38}}, "along [11-4]": {"carried_in_r²SCAN_by": "O as an interstitial", "activation_energy_eV": {"r²SCAN": 1.55, "PBEsol": 1.6, "RPBE": 1.38}}, "segregation_energy_eV_negative_if_bound": {"r²SCAN": -3.53, "PBEsol": -3.47, "RPBE": -3.27}, "easiest_top_over_the_lowest_state_in_the_perfect_crystal_eV": {"r²SCAN": -1.98, "PBEsol": -1.88, "RPBE": -1.89}, "easiest_direction_less_the_perfect_crystal_eV": {"r²SCAN": 1.38, "PBEsol": 1.39, "RPBE": 1.17}, "agreement": "The methods agree on the sign. In r²SCAN, PBEsol and RPBE the activation energy is higher along the boundary. They span 0.22 eV, or 16% of the largest.", "with_the_segregation_energy_counted": {"about": "That difference plus the segregation energy is the change in the activation energy of the flux of O, while it's dilute and in equilibrium with the perfect crystal. A strongly bound one soon fills its sites, and then gains less.", "easiest_direction_less_the_perfect_crystal_eV": {"r²SCAN": -2.15, "PBEsol": -2.08, "RPBE": -2.1}, "agreement": "The methods agree on the sign. In r²SCAN, PBEsol and RPBE that flux has a lower activation energy along the boundary. They span 0.07 eV, or 3% of the largest."}, "log10_rates": {"about": "The common logarithm of (kT/h) exp(−E/kT), per second, with that activation energy as E. The prefactor is assumed, and entropies and correlation are left out, so it may be off by a few powers of ten.", "at_100_C": {"easiest direction": {"r²SCAN": -8.0, "PBEsol": -8.7, "RPBE": -5.7, "spread": 3.0}, "perfect crystal": {"r²SCAN": 10.6, "PBEsol": 10.2, "RPBE": 10.1, "spread": 0.5}}, "at_400_C": {"easiest direction": {"r²SCAN": 1.5, "PBEsol": 1.2, "RPBE": 2.8, "spread": 1.6}, "perfect crystal": {"r²SCAN": 11.9, "PBEsol": 11.6, "RPBE": 11.6, "spread": 0.3}}}}, "structures": {"of": "O as an interstitial, at the boundary, relaxed in r²SCAN", "cell_A": [[11.2041, -6.7224, 0.0], [2.2408, 6.7224, 0.0], [0.0, 0.0, 26.5355]], "boundary_at_z_A": 13.27, "symbols": "W W W W W W W W W W W W W W W W W W W W W W W W W W W W W W W W W W W W W W W W W W W W W W W W W W W W W W W W W W W W W W W W W W W W W W W W W W W W W W W W W W W W W W W W W W W W W W W W W W W W W W W W W W W W W W W W W W W W W W W W W W W W W W W W W W W W W W W W W W W W W W W W W W W W O", "lowest_form_A": [[1.91, 5.36, 0.0], [10.33, -1.67, 0.23], [5.7, 3.0, 0.77], [1.04, 2.96, 0.8], [7.98, -3.82, 0.98], [3.44, 1.23, 1.16], [7.95, 1.4, 1.28], [10.16, -5.34, 1.3], [5.78, 0.05, 1.89], [1.16, 0.06, 1.93], [3.32, 0.08, 24.6], [12.12, 0.03, 24.6], [9.99, 1.42, 25.21], [5.56, 1.39, 25.25], [1.02, 1.23, 25.32], [9.93, -3.83, 25.56], [7.91, 3.0, 25.69], [3.28, 2.98, 25.76], [7.58, -1.69, 26.28], [4.79, -1.35, 26.51], [4.48, 5.33, 26.53], [10.18, 0.09, 2.01], [3.46, -1.5, 2.43], [7.98, -1.5, 2.43], [12.36, -1.5, 2.5], [3.43, 3.73, 2.72], [5.71, -2.99, 2.8], [10.16, -3.0, 2.93], [5.67, 2.25, 3.42], [1.2, 2.25, 3.45], [7.92, -4.49, 3.53], [3.45, 0.77, 3.94], [7.92, 0.77, 3.99], [10.17, -5.96, 4.02], [5.69, -0.76, 4.49], [3.44, 5.96, 4.5], [10.15, -0.75, 4.57], [5.67, 4.47, 5.0], [7.92, -2.23, 5.05], [12.39, -2.24, 5.05], [3.43, 2.99, 5.5], [7.91, 2.99, 5.53], [10.16, -3.73, 5.58], [5.67, 1.5, 6.05], [1.19, 1.5, 6.08], [10.15, 1.51, 6.12], [3.43, 0.0, 6.57], [7.9, -0.0, 6.62], [12.39, 0.01, 6.63], [5.67, -1.5, 7.1], [3.42, 5.23, 7.09], [10.14, -1.49, 7.17], [5.66, 3.74, 7.64], [7.9, -3.0, 7.71], [12.37, -2.98, 7.68], [7.9, 2.23, 8.18], [3.41, 2.25, 8.17], [10.14, -4.46, 8.23], [5.64, 0.76, 8.65], [1.19, 0.79, 8.67], [10.13, 0.77, 8.75], [3.41, -0.76, 9.2], [7.91, -0.78, 9.25], [12.35, -0.74, 9.25], [3.38, 4.52, 9.64], [5.67, -2.27, 9.7], [10.13, -2.25, 9.82], [5.63, 3.02, 10.28], [1.2, 3.03, 10.44], [7.88, -3.75, 10.52], [7.82, 1.48, 10.77], [3.43, 1.53, 10.84], [10.16, -5.21, 10.81], [5.59, -0.12, 11.16], [10.09, -0.07, 11.37], [1.22, -0.04, 11.16], [3.44, -0.63, 12.61], [7.81, -1.34, 12.02], [12.4, -1.28, 12.02], [3.54, 4.04, 12.19], [5.44, -2.98, 12.33], [10.19, -3.0, 12.49], [5.98, 1.18, 13.26], [8.71, 1.4, 13.26], [9.11, -5.34, 13.26], [11.81, -5.45, 13.25], [3.31, 2.1, 13.73], [7.77, -3.03, 14.02], [12.4, -2.96, 14.06], [5.52, 3.72, 14.24], [10.07, -1.23, 14.42], [5.56, -1.44, 14.59], [3.35, 5.29, 14.62], [7.74, -0.08, 15.19], [12.36, -0.06, 15.2], [3.32, -0.01, 15.24], [10.03, 1.49, 15.7], [5.54, 1.5, 15.81], [1.1, 1.51, 15.8], [10.04, -3.72, 16.04], [7.79, 2.98, 16.15], [3.32, 3.02, 16.28], [7.81, -2.26, 16.71], [12.26, -2.24, 16.75], [5.56, 4.5, 16.8], [10.04, -0.76, 17.23], [5.55, -0.76, 17.29], [3.31, 5.97, 17.31], [7.8, 0.76, 17.8], [10.02, -5.96, 17.8], [3.31, 0.76, 17.87], [7.8, -4.48, 18.3], [5.54, 2.24, 18.37], [1.06, 2.25, 18.35], [10.02, -2.99, 18.81], [5.55, -2.99, 18.83], [3.3, 3.75, 18.9], [7.79, -1.49, 19.35], [12.26, -1.5, 19.39], [3.3, -1.49, 19.42], [10.02, 0.0, 19.88], [5.54, 0.0, 19.92], [1.04, 0.0, 19.93], [7.78, 1.51, 20.42], [10.02, -5.22, 20.42], [3.29, 1.5, 20.47], [7.78, -3.73, 20.93], [1.05, 2.99, 21.0], [5.54, 3.01, 21.0], [5.54, -2.23, 21.47], [10.01, -2.24, 21.48], [3.28, 4.48, 21.52], [7.78, -0.74, 21.96], [12.23, -0.78, 22.02], [3.29, -0.75, 22.02], [10.0, 0.76, 22.5], [5.53, 0.79, 22.54], [1.03, 0.76, 22.57], [10.01, -4.5, 23.02], [7.77, 2.26, 23.04], [3.28, 2.27, 23.09], [7.77, -2.99, 23.59], [12.21, -3.01, 23.75], [5.54, 3.76, 23.77], [5.58, -1.48, 24.01], [9.94, -1.5, 24.09], [3.25, 5.22, 24.09], [7.78, 0.1, 24.54], [5.62, 4.1, 12.17]], "top_of_the_easiest_route_A": [[1.91, 5.36, 0.0], [10.33, -1.67, 0.23], [5.7, 3.0, 0.77], [1.04, 2.96, 0.8], [7.98, -3.82, 0.98], [3.44, 1.23, 1.16], [7.95, 1.4, 1.28], [10.16, -5.34, 1.3], [5.78, 0.05, 1.89], [1.16, 0.06, 1.93], [3.32, 0.08, 24.6], [12.12, 0.03, 24.6], [9.99, 1.42, 25.21], [5.56, 1.39, 25.25], [1.02, 1.23, 25.32], [9.93, -3.83, 25.56], [7.91, 3.0, 25.69], [3.28, 2.98, 25.76], [7.58, -1.69, 26.28], [4.79, -1.35, 26.51], [4.48, 5.33, 26.53], [10.19, 0.08, 2.01], [3.47, -1.51, 2.42], [7.99, -1.5, 2.42], [12.37, -1.51, 2.5], [3.44, 3.72, 2.72], [5.71, -3.0, 2.79], [10.17, -3.01, 2.92], [5.68, 2.24, 3.41], [1.21, 2.24, 3.45], [7.94, -4.5, 3.52], [3.45, 0.75, 3.94], [7.93, 0.75, 3.98], [10.18, -5.98, 4.02], [5.7, -0.78, 4.47], [3.45, 5.93, 4.5], [10.17, -0.77, 4.56], [5.68, 4.45, 4.99], [7.93, -2.26, 5.03], [12.41, -2.27, 5.05], [3.44, 2.96, 5.5], [7.93, 2.96, 5.51], [10.18, -3.75, 5.58], [5.68, 1.46, 6.03], [1.21, 1.47, 6.08], [10.18, 1.48, 6.1], [3.44, -0.04, 6.57], [7.93, -0.03, 6.59], [12.41, -0.02, 6.63], [5.68, -1.54, 7.09], [3.44, 5.2, 7.1], [10.18, -1.52, 7.16], [5.67, 3.7, 7.6], [7.93, -3.03, 7.68], [12.4, -3.02, 7.68], [7.92, 2.18, 8.14], [3.43, 2.19, 8.15], [10.18, -4.49, 8.22], [5.66, 0.68, 8.62], [1.21, 0.74, 8.68], [10.17, 0.73, 8.71], [3.43, -0.84, 9.24], [7.93, -0.81, 9.2], [12.39, -0.76, 9.26], [3.4, 4.44, 9.66], [5.68, -2.33, 9.67], [10.19, -2.27, 9.79], [5.65, 2.84, 10.2], [1.24, 2.99, 10.46], [7.91, -3.78, 10.4], [7.89, 1.46, 10.74], [3.45, 1.47, 10.83], [10.18, -5.22, 10.8], [5.63, -0.13, 11.13], [10.11, -0.05, 11.33], [1.24, -0.08, 11.23], [3.42, -0.53, 12.72], [7.94, -1.43, 11.83], [12.41, -1.24, 12.04], [4.0, 4.01, 12.12], [4.83, -2.8, 12.18], [10.2, -3.0, 12.45], [5.85, 1.55, 13.04], [8.61, 1.44, 13.25], [9.03, -5.32, 13.25], [11.73, -5.42, 13.25], [3.26, 2.18, 13.73], [7.88, -3.02, 14.15], [12.4, -2.93, 14.07], [5.51, 3.86, 14.37], [10.02, -1.22, 14.42], [5.47, -1.34, 14.69], [3.31, 5.34, 14.6], [7.71, 0.06, 15.22], [12.31, -0.03, 15.19], [3.27, 0.09, 15.31], [10.02, 1.53, 15.73], [5.51, 1.56, 15.8], [1.06, 1.57, 15.81], [10.04, -3.69, 16.08], [7.76, 3.05, 16.19], [3.29, 3.08, 16.31], [7.78, -2.2, 16.71], [12.23, -2.2, 16.76], [5.53, 4.56, 16.87], [10.01, -0.72, 17.24], [5.52, -0.69, 17.33], [3.27, 6.03, 17.33], [7.78, 0.8, 17.82], [10.0, -5.92, 17.81], [3.28, 0.81, 17.9], [7.78, -4.43, 18.32], [5.52, 2.29, 18.39], [1.03, 2.3, 18.37], [10.0, -2.95, 18.82], [5.54, -2.94, 18.85], [3.27, 3.79, 18.91], [7.77, -1.46, 19.37], [12.23, -1.46, 19.4], [3.28, -1.45, 19.44], [10.01, 0.03, 19.89], [5.53, 0.04, 19.94], [1.02, 0.04, 19.95], [7.76, 1.54, 20.43], [10.0, -5.19, 20.43], [3.27, 1.54, 20.49], [7.76, -3.7, 20.95], [1.03, 3.02, 21.01], [5.52, 3.04, 21.02], [5.53, -2.2, 21.48], [10.0, -2.22, 21.49], [3.27, 4.5, 21.53], [7.77, -0.72, 21.97], [12.22, -0.75, 22.02], [3.27, -0.73, 22.04], [9.99, 0.78, 22.51], [5.52, 0.81, 22.55], [1.02, 0.78, 22.58], [10.0, -4.49, 23.02], [7.76, 2.28, 23.05], [3.27, 2.28, 23.1], [7.76, -2.98, 23.59], [12.2, -3.0, 23.76], [5.53, 3.77, 23.78], [5.57, -1.46, 24.02], [9.93, -1.5, 24.1], [3.24, 5.22, 24.1], [7.78, 0.11, 24.55], [6.48, -2.07, 13.1]]}, "run_times": ["search for forms and paths on the learned potential PET-MAD, 25 runs (128 to 149 atoms): 2 to 1,647 s each on 8 vCPUs (AMD EPYC, Intel Xeon).", "search for forms and paths on the learned potential PET-MAD (149 atoms): 6,908 s on 16 vCPUs (AMD EPYC).", "force constants on the learned potential PET-MAD, from which DFT's optimiser starts, 13 runs (148 to 149 atoms): 36 to 191 s each on 8 vCPUs (AMD EPYC, Intel Xeon).", "r²SCAN relaxations of forms, paths and saddles in the DFT code, 19 runs (148 to 149 atoms): 9 to 165 s each on one H100.", "r²SCAN single point, with a search for lower electronic states, in the DFT code, 19 runs (128 to 149 atoms): 40 to 67 s each on one H100.", "PBEsol stresses of the perfect crystal, for its lattice, in the DFT code (1 atoms): 4 s on 16 vCPUs (AMD EPYC).", "PBEsol single point, with a search for lower electronic states, in the DFT code, 9 runs (128 to 149 atoms): 16 to 31 s each on one H100.", "RPBE stresses of the perfect crystal, for its lattice, in the DFT code (1 atoms): 5 s on 16 vCPUs (AMD EPYC).", "RPBE single point, with a search for lower electronic states, in the DFT code, 9 runs (128 to 149 atoms): 16 to 40 s each on one H100.", "r²SCAN relaxations of forms, paths and saddles in the DFT code, 14 runs (128 to 129 atoms): 127 to 3,894 s each on 8 vCPUs (AMD EPYC, AMD EPYC 9755, Intel Xeon).", "r²SCAN single point, with a search for lower electronic states, in the DFT code (128 atoms): 533 s on 16 vCPUs (AMD EPYC).", "PBEsol single point, with a search for lower electronic states, in the DFT code (128 atoms): 125 s on 16 vCPUs (AMD EPYC).", "RPBE single point, with a search for lower electronic states, in the DFT code (128 atoms): 130 s on 16 vCPUs (AMD EPYC)."]}